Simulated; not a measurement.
{"formula": "Ba2As2O5", "space_group": "P2_1/c", "property": "effective masses", "method": {"name": "r²SCAN without spin–orbit coupling or phonons, as the bare bands' conductivity masses, averaged over each edge's carriers at 300 K", "program": "The DFT code and BoltzTraP2 26.3.1", "known_error": "We have no test on bands as narrow as its holes', whose masses depend strongly on the functional, and whose real carriers often hop as small polarons, while in our tests the electrons' masses of 12 semiconductors were 8% off HSE06's."}, "notes": ["A carrier's mass is the harmonic mean over directions.", "The distance to the next band is the least at one k-point, among the states within 0.1 eV of the edge.", "Coordinates of k are in the reciprocal axes of the conventional cell.", "The remaining notes are on the crystal's structure and ground state.", "The gap in r²SCAN is typically 20 to 30% too narrow, by our tests."], "values": {"electron_mass_mₑ": 1.1, "electron_masses_by_direction_mₑ": {"at 6° from the normal to the ab plane": 0.65, "at 6° from a": 1.1, "along b": 3.1}, "electron_density_of_states_mass_mₑ": 1.3, "effective_density_of_conduction_states_at_300_K_per_cm3": 3.9e+19, "conduction_bottom_at": "zone-boundary point k = (0.5, 0, 0)", "distance_to_the_next_conduction_band_eV": 0.6, "hole_mass_mₑ": 4.9, "hole_masses_by_direction_mₑ": {"along b": 2.9, "at 3° from the normal to the ab plane": 4.2, "at 3° from a": 33}, "hole_density_of_states_mass_mₑ": 5.9, "effective_density_of_valence_states_at_300_K_per_cm3": 3.6e+20, "valence_top_at": "zone-boundary point k = (0.5, 0, 0)", "distance_to_the_next_valence_band_eV": 0.0}, "structure": {"cell": {"a": 6.857, "b": 7.375, "c": 6.328, "beta": 90.42}, "sites": [["Ba", "4e", 0.3407, 0.0614, 0.2611], ["As", "4e", 0.1525, 0.6016, 0.2837], ["O", "2a", 0, 0, 0], ["O", "4e", 0.2865, 0.0856, 0.697], ["O", "4e", 0.3365, 0.7019, 0.4375]], "relaxed_in": "r²SCAN", "starting_structure": "a guess, made by putting other elements into another crystal's structure, and relaxing or resizing it with learned potentials"}, "ground_state": {"method": "r²SCAN", "program": "dft", "energy_above_hull_meV_per_atom": 93, "magnetic_order": "none"}, "run_times": {"this_property": ["r²SCAN single point with band energies, 5 runs (18 atoms, 36 k-points): from 10 s (bands at 53 k-points) to 24 s (bands at 320 k-points) on 16 vCPUs (AMD EPYC), summing to 83 s.", "r²SCAN single point with band energies (18 atoms, 36 k-points, bands at 14 k-points): 15 s on 4 vCPUs (AMD EPYC).", "BoltzTraP2, band interpolation and Boltzmann transport (18 atoms, 4 bands, 574 irreducible k-points): 18 s on 4 vCPUs (Intel Xeon).", "Together these used 24 vCPU-minutes."]}}